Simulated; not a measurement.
{"property": "energy of a planar fault", "host": "Ni3Ga", "host_structure": "L1₂", "fault": "coherent twin boundary on (1 1 1)", "series": ["The coherent twin boundary on (1 1 1) in L1₂ crystals", "Planar faults in L1₂ Ni3Ga"], "definition": "The energy is the excess over the perfect crystal, for each unit of the fault's area. The crystal is mirrored across the boundary.", "method": "r²SCAN, with plane waves and PAW, in a periodic cell of 72 atoms with no vacuum, and two boundaries in its 37 Å. The learned potential PET-MAD relaxed 4 shaken starts, and 4 in cells doubled in the plane. r²SCAN relaxed the ideal structure, the potential's lowest and a shake of the best, with the atoms and the cell's third vector free. No atom was added or removed. The plane waves faded out smoothly about a cutoff of 480 eV, with Gaussian smearing of 0.2 eV, and energies are taken to zero width. It was relaxed on 8×8×1 k-points, and its energy is on 16×16×3. r²SCAN gives the perfect crystal a moment of up to 0.33 μB an atom, though it isn't a magnet, so every run was without spin. PBEsol, RPBE and LDA repeated it as single points on r²SCAN's structures, at 360, 360 and 360 eV. The structures were scaled by 0.998 for PBEsol, 1.023 for RPBE and 0.987 for LDA, which brings the pure host to that functional's own volume. There is no spin–orbit coupling, and no vibration or temperature. Neighbours are listed out to 3.05 Å, or to 1.22 times the nearest one's distance if that is more.", "known_errors": "Boundaries of this sort haven't been checked against measurements. Cells half as long again moved 14 faults' energies by 1.2 mJ/m² (0.5%) on average, and at most by 9 (2.5%). A search with about three times the starts changed none of 19 boundaries drawn at random. A metal's expansion is an estimate, corrected by the finer mesh's stress and a guessed stiffness, and can differ by 0.05 Å from its relaxed structure's.", "fault_energy_mJ_per_m2": {"r2SCAN": 30.8, "PBEsol": 17.9, "RPBE": 15.8, "LDA": 11.6}, "agreement": "The methods agree on the sign. They span 19.2, or 101% of their mean size.", "at_the_fault_r2SCAN": {"energy_for_each_cell_of_the_plane_meV": 41.6, "area_of_that_cell_ang2": 21.65, "on_the_coarser_mesh_mJ_per_m2": 29.1, "expansion_along_the_normal_ang": -0.02, "nearest_inequivalent_atoms": [{"element": "Ga", "height_ang": -4.07, "neighbours_ang": "12 Ni at 2.500", "bader_charge_e": 0.46}, {"element": "Ni", "height_ang": -4.07, "neighbours_ang": "1 Ga at 2.489, 6 Ni at 2.495, 3 Ga at 2.500, 2 Ni at 2.505", "bader_charge_e": -0.15}, {"element": "Ga", "height_ang": -2.05, "neighbours_ang": "3 Ni at 2.489, 6 Ni at 2.500, 3 Ni at 2.514", "bader_charge_e": 0.44}, {"element": "Ni", "height_ang": -2.04, "neighbours_ang": "4 Ni at 2.491, 1 Ga at 2.492, 2 Ni at 2.495, 3 Ga at 2.499, 2 Ni at 2.510", "bader_charge_e": -0.14}, {"element": "Ni", "height_ang": 0.0, "neighbours_ang": "2 Ni at 2.475, 4 Ni at 2.493, 2 Ga at 2.500, 2 Ga at 2.514, 2 Ni at 2.525", "bader_charge_e": -0.15}, {"element": "Ga", "height_ang": 0.0, "neighbours_ang": "6 Ni at 2.492, 6 Ni at 2.500", "bader_charge_e": 0.43}]}, "starts_on_the_coarser_mesh_r2SCAN": [{"start": "the ideal structure", "atoms": 72, "energy_mJ_per_m2": 29.1, "sideways_move_from_the_ideal_ang": 0.0, "ended": "as the one given"}, {"start": "the potential's lowest", "atoms": 72, "energy_mJ_per_m2": 29.1, "sideways_move_from_the_ideal_ang": 0.0}, {"start": "a shake of the best", "atoms": 72, "energy_mJ_per_m2": 29.1, "sideways_move_from_the_ideal_ang": 0.0}], "perfect_crystal_r2SCAN": {"space_group": "Pm-3m (221)", "unstrained_cell_to_which_the_indices_refer": {"a_ang": 3.535, "b_ang": 3.535, "c_ang": 3.535, "alpha": 90.0, "beta": 90.0, "gamma": 90.0}, "bulk_modulus_at_fixed_shape_and_sites_GPa": 206, "atoms": [{"element": "Ni", "neighbours_ang": "4 Ga at 2.500, 8 Ni at 2.500", "bader_charge_e": -0.15}, {"element": "Ga", "neighbours_ang": "12 Ni at 2.500", "bader_charge_e": 0.46}]}, "structure_r2SCAN": {"space_group": "P6_3/mmc (194)", "cell_ang": [[5.0, 0.0, 0.0], [2.5, 4.33, 0.0], [0.0, 0.0, 36.695]], "atoms_ang": ["Ga 5.000 2.887 1.055", "Ni 1.250 0.722 1.056", "Ni 2.500 2.887 1.056", "Ni 3.750 0.722 1.056", "Ga 2.500 1.443 3.090", "Ni 6.249 3.608 3.098", "Ni 5.000 1.443 3.098", "Ni 3.750 3.608 3.098", "Ga 0.000 0.000 5.140", "Ni 3.747 2.163 5.135", "Ni 2.500 0.003 5.135", "Ni 1.253 2.163 5.135", "Ga 5.000 2.887 7.161", "Ni 1.255 0.725 7.173", "Ni 2.500 2.881 7.173", "Ni 3.745 0.725 7.173", "Ni 3.737 3.615 9.209", "Ni 5.000 1.429 9.209", "Ni 6.262 3.615 9.209", "Ga 2.500 1.443 9.209", "Ni 3.745 0.725 11.245", "Ni 2.500 2.881 11.245", "Ni 1.255 0.725 11.245", "Ga 5.000 2.887 11.257", "Ni 1.253 2.163 13.283", "Ni 2.500 0.003 13.283", "Ni 3.747 2.163 13.283", "Ga 0.000 0.000 13.278", "Ni 3.750 3.608 15.320", "Ni 5.000 1.443 15.320", "Ni 6.249 3.608 15.320", "Ga 2.500 1.443 15.328", "Ni 3.750 0.722 17.362", "Ni 2.500 2.887 17.362", "Ni 1.250 0.722 17.362", "Ga 5.000 2.887 17.363", "Ni 1.250 2.165 19.403", "Ni 2.500 0.000 19.403", "Ni 3.750 2.165 19.403", "Ga 0.000 0.000 19.402", "Ni 3.750 3.608 21.446", "Ni 5.000 1.443 21.446", "Ni 6.250 3.608 21.446", "Ga 2.500 1.443 21.438", "Ni 3.747 0.723 23.483", "Ni 2.500 2.883 23.483", "Ni 1.253 0.723 23.483", "Ga 5.000 2.887 23.488", "Ni 1.255 2.162 25.521", "Ni 2.500 0.006 25.521", "Ni 3.745 2.162 25.521", "Ga 0.000 0.000 25.508", "Ni 3.762 3.601 27.556", "Ni 5.000 1.458 27.556", "Ni 6.237 3.601 27.556", "Ga 2.500 1.443 27.556", "Ga 0.000 0.000 29.605", "Ni 3.745 2.162 29.592", "Ni 2.500 0.006 29.592", "Ni 1.255 2.162 29.592", "Ga 5.000 2.887 31.625", "Ni 1.253 0.723 31.630", "Ni 2.500 2.883 31.630", "Ni 3.747 0.723 31.630", "Ga 2.500 1.443 33.675", "Ni 6.250 3.608 33.667", "Ni 5.000 1.443 33.667", "Ni 3.750 3.608 33.667", "Ga 0.000 0.000 35.711", "Ni 3.750 2.165 35.710", "Ni 2.500 0.000 35.710", "Ni 1.250 2.165 35.710"]}, "run_times": ["r²SCAN relaxation of the perfect crystal, in the DFT code (4 atoms): 32 s on 8 vCPUs (AMD EPYC).", "a search of a boundary's structures on the learned potential PET-MAD (72 atoms): 68 s on 16 vCPUs (AMD EPYC).", "r²SCAN relaxation of a fault, with single points of it and of the perfect crystal, in the DFT code (72 atoms): 1,094 s on 16 vCPUs (AMD EPYC).", "PBEsol search for the perfect crystal's volume, in the DFT code (4 atoms): 5 s on 8 vCPUs (AMD EPYC).", "PBEsol single points on r²SCAN's structures, in the DFT code, 2 runs (72 atoms): 42 to 70 s each on 16 vCPUs (AMD EPYC 9755, Intel Xeon).", "RPBE search for the perfect crystal's volume, in the DFT code (4 atoms): 9 s on 8 vCPUs (AMD EPYC).", "RPBE single points on r²SCAN's structures, in the DFT code, 2 runs (72 atoms): 68 to 79 s each on 16 vCPUs (AMD EPYC 9755, Intel Xeon).", "LDA search for the perfect crystal's volume, in the DFT code (4 atoms): 6 s on 8 vCPUs (AMD EPYC).", "LDA single points on r²SCAN's structures, in the DFT code, 2 runs (72 atoms): 40 to 110 s each on 16 vCPUs (AMD EPYC 9755, Intel Xeon)."]}